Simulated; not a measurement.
{"title": "Ru dissolved in ordered TiAlN₂", "series": ["Guests in ordered TiAlN₂, between the sites", "Guests in ordered TiAlN₂, on the Al site", "Guests in ordered TiAlN₂, on the N site", "Guests in ordered TiAlN₂, on the Ti site", "Ru in conducting nitrides, between the sites", "Ru in conducting nitrides, on a metal's site", "Ru in conducting nitrides, on a non-metal's site"], "method": "Plane-wave PAW DFT in our DFT code, in a neutral periodic cell of the ideal crystal, of fixed size, at 0 K, with no zero-point energy or spin–orbit coupling. The learned potential PET-OMat-S 1.0 proposed starting structures, and gives none of the values. r²SCAN relaxed them with quicker settings: a 2×2×2 k-mesh, a smearing of 0.2 eV, coarser grids, larger cores for a host's late metals, and plane waves that fade out around 390 eV. r²SCAN's energies are single points at those structures, on a 6×6×6 mesh (interpolated from a coarser one) with that cutoff at 510 eV and a search for lower electronic and magnetic states, and are extrapolated from a smearing of 0.1 eV to none. PBEsol, RPBE and optB86b-vdW gave single points on the coarse mesh, with spin only where r²SCAN has moments and with those structures stretched to each one's own lattice, and take r²SCAN's correction for the mesh.", "definitions": "A solution energy is that of putting one guest atom in the crystal, and is positive where that costs energy. The guest comes from hexagonal close-packed Ru. A removed host atom joins its own pure element (hexagonal close-packed Ti; face-centred cubic Al; N₂ gas), so energies for different sites aren't for one equilibrium. A relaxation volume is by how much the defect would swell the crystal at a fixed shape (which the bulk modulus also assumes), from the cell's pressure. The strain energy is roughly what that swelling would take off the solution energy, and hasn't been taken off.", "known_errors": "These solution energies haven't been checked against measurements. In tests, a final mesh 1.6 times as dense moved 9 solution energies by 0.03 eV on average (0.9% of their size, and 0.06 eV at most). Cells of twice the size moved 15 solution energies by 0.05 eV on average (1.4% of their size, and 0.19 eV at most). VASP in our DFT code's place moved 9 solution energies by 0.01 eV on average (0.3% of their size, and 0.03 eV at most).", "host": {"name": "ordered TiAlN₂", "structure": "rock salt with its two metals in the γ-LiFeO₂ order, as a model of the random alloy", "space_group": "I4_1/amd (141)", "r²SCAN lattice constants, Å": [4.155, 4.155, 8.316], "r²SCAN bulk modulus, GPa": 278, "supercell": "128 sites, at least 11.75 Å from their images", "formation energy, eV per atom": {"r²SCAN": -1.56, "PBEsol": -1.51, "RPBE": -1.14, "optB86b-vdW": -1.54}, "r²SCAN mean Bader charges, e": {"Ti": 1.85, "Al": 2.54, "N": -2.19}}, "sites": {"on the Ti site": {"solution energy, eV": {"against pure Ti": {"r²SCAN": 4.15, "PBEsol": 4.18, "RPBE": 3.99, "optB86b-vdW": 4.17}}, "agreement": "r²SCAN, PBEsol, RPBE and optB86b-vdW put it from 3.99 to 4.18 eV, a spread of 5% of r²SCAN's value.", "in r²SCAN": {"guest's nearest atoms' distances, Å": {"N": [2.12, 2.12, 2.12, 2.12, 2.18, 2.18]}, "guest's Bader charge, e": 0.98, "guest's Bader volume, Å³": 11.7, "guest's moment, μB": 0.0, "relaxation volume, Å³": 0.1, "those distances in the perfect crystal, Å": {"N": [2.08, 2.08, 2.08, 2.08, 2.18, 2.18]}, "guest's distance from the site, Å": 0.0, "largest move of a host atom, Å": 0.04, "strain energy of the fixed cell, eV": 0.0, "atoms around the guest (x y z from it, Å)": "N 0.00 2.12 -0.10; N 0.00 -2.12 -0.10; N 2.12 0.00 0.10; N -2.12 0.00 0.10; N 0.00 0.00 -2.18; N 0.00 0.00 2.18; Ti 0.00 2.06 2.07; Ti 2.06 0.00 -2.07; Ti -2.06 0.00 -2.07; Ti 0.00 -2.06 2.07; Al 2.07 2.07 0.00; Al -2.07 2.07 0.00; Al 2.07 -2.07 0.00; Al -2.07 -2.07 0.00; Al 2.09 0.00 2.08; Al 0.00 2.09 -2.08; Al -2.09 0.00 2.08; Al 0.00 -2.09 -2.08"}}, "on the Al site": {"solution energy, eV": {"against pure Al": {"r²SCAN": 3.11, "PBEsol": 3.09, "RPBE": 2.99, "optB86b-vdW": 3.12}}, "agreement": "r²SCAN, PBEsol, RPBE and optB86b-vdW put it from 2.99 to 3.12 eV, a spread of 4% of r²SCAN's value.", "in r²SCAN": {"guest's nearest atoms' distances, Å": {"N": [2.11, 2.11, 2.15, 2.16, 2.16, 2.16]}, "guest's Bader charge, e": 0.94, "guest's Bader volume, Å³": 11.7, "guest's moment, μB": 0.0, "relaxation volume, Å³": 2.7, "those distances in the perfect crystal, Å": {"N": [1.98, 1.98, 2.08, 2.08, 2.08, 2.08]}, "guest's distance from the site, Å": 0.0, "largest move of a host atom, Å": 0.14, "strain energy of the fixed cell, eV": 0.01, "atoms around the guest (x y z from it, Å)": "N 0.00 0.00 2.11; N 0.00 0.00 -2.11; N 2.15 0.00 -0.14; N -2.15 0.00 -0.14; N 0.00 -2.15 0.14; N 0.00 2.15 0.13; Ti 2.06 0.00 1.99; Ti -2.06 0.00 1.99; Ti 0.00 -2.06 -2.00; Ti 0.00 2.07 -2.00; Ti 2.05 -2.06 0.00; Ti -2.06 -2.06 0.00; Ti 2.06 2.06 0.00; Ti -2.06 2.06 0.00; Al 0.00 -2.09 2.11; Al 0.00 2.10 2.10; Al 2.09 0.00 -2.11; Al -2.09 0.00 -2.11"}}, "on the N site": {"solution energy, eV": {"against pure N": {"r²SCAN": 9.25, "PBEsol": 9.13, "RPBE": 7.96, "optB86b-vdW": 9.03}}, "agreement": "r²SCAN, PBEsol, RPBE and optB86b-vdW put it from 7.96 to 9.25 eV, a spread of 14% of r²SCAN's value.", "in r²SCAN": {"guest's nearest atoms' distances, Å": {"Al": [2.17, 2.18, 2.64], "Ti": [2.17, 2.48, 2.67, 2.73], "N": [2.23, 2.47, 2.48]}, "guest's Bader charge, e": -1.88, "guest's Bader volume, Å³": 19.1, "guest's moment, μB": 0.0, "relaxation volume, Å³": 17.8, "those distances in the perfect crystal, Å": {"Al": [1.98, 2.08, 2.08], "Ti": [2.08, 2.08, 2.18]}, "guest's distance from the site, Å": 0.78, "largest move of a host atom, Å": 0.59, "strain energy of the fixed cell, eV": 0.24, "atoms around the guest (x y z from it, Å)": "Al 0.67 0.91 1.85; Ti -1.95 0.67 -0.69; Al 0.62 -1.94 -0.78; N 0.37 -1.67 1.43; N -1.78 0.55 1.61; N -1.80 -1.57 -0.67; Ti 2.37 0.52 -0.50; Al 0.36 2.56 -0.53; Ti 0.34 0.54 -2.59; Ti -1.68 -1.53 1.52; N 2.53 -1.63 -0.68; N 0.38 -1.61 -2.62; N 2.54 0.58 1.70; N 0.39 2.73 1.50; Ti 2.40 -1.56 1.52; N -1.79 2.65 -0.66; N -1.74 0.53 -2.74; Al -1.71 -1.56 -2.62; Ti -1.76 2.60 1.54"}}, "added, as an interstitial": {"solution energy, eV": {"r²SCAN": 9.27, "PBEsol": 9.16, "RPBE": 8.47, "optB86b-vdW": 8.97}, "agreement": "r²SCAN, PBEsol, RPBE and optB86b-vdW put it from 8.47 to 9.27 eV, a spread of 9% of r²SCAN's value.", "in r²SCAN": {"form": "The guest lies off the sites, 1.35 Å from the nearest. Empty or shared site: Al (1.3 Å from the guest). An atom of Al (2.1 Å from the guest) lies off the sites, 1.82 Å from an atom of N.", "guest's nearest atoms' distances, Å": {"N": [1.94, 1.98, 2.22, 2.47], "Al": [2.13, 2.23], "Ti": [2.31, 2.39]}, "guest's Bader charge, e": -0.78, "guest's Bader volume, Å³": 15.2, "guest's moment, μB": 0.0, "relaxation volume, Å³": 26.3, "atoms around the guest (x y z from it, Å)": "N -1.60 -0.46 0.99; N 1.28 -0.43 -1.44; Al 1.46 -0.89 1.27; N 0.99 1.75 0.94; Al -1.48 -0.68 -1.52; Ti -1.24 1.71 0.94; Ti 1.02 1.66 -1.37; N -1.17 1.68 -1.39; Ti -1.07 -2.43 0.76; Ti 0.92 -2.41 -1.18; Ti -1.06 -0.46 2.83; N 1.07 -2.70 1.01; N 1.03 -0.49 2.98; N -1.19 -2.61 -1.41; N 3.18 -0.50 0.76; Al 3.14 -0.48 -1.26; Al 0.99 1.61 2.90", "strain energy of the fixed cell, eV": 0.52}}}, "run_times": ["r²SCAN relaxation of the perfect supercell, in our DFT code (128 atoms): 61 s on 16 vCPUs (AMD EPYC).", "r²SCAN single points at the full cutoff, on the fine mesh with a search for lower electronic states, and on the coarse mesh, in our DFT code, 7 runs (128 to 129 atoms): 748 to 1,796 s each on 16 vCPUs (AMD EPYC).", "single points in PBEsol, RPBE, optB86b-vdW, in our DFT code, 5 runs (128 to 129 atoms): 77 to 1,045 s each on 8 vCPUs (AMD EPYC, Intel Xeon).", "relaxations of a reference crystal or molecule in each functional, in our DFT code, 10 runs (2 to 8 atoms): 4 to 107 s each on 8 vCPUs (AMD EPYC).", "a search for single sites' forms with the learned potential PET-OMat-S 1.0, which only proposes structures, 3 runs (128 atoms): 42 to 70 s each on 4 vCPUs (Intel Xeon).", "r²SCAN relaxations of one site, in our DFT code, 3 runs (128 atoms): 128 to 248 s each on 8 vCPUs (AMD EPYC).", "a search for forms and paths with the learned potential PET-OMat-S 1.0, which only proposes structures (129 atoms): 722 s on 8 vCPUs (AMD EPYC).", "a stretch of the search for the lowest path, which is many r²SCAN relaxations and elastic bands, in our DFT code (129 atoms): 1,489 s on 16 vCPUs (AMD EPYC).", "single points in HSE06, in our DFT code (129 atoms): 354 s on one H200."]}